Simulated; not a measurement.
{"title": "Ordered monolayers of R–PO(OH)₂ (R = octyl) on bare Cu(111)", "method": "Plane-wave PAW DFT in VASP 6.6.1, at 0 K with no vibrations. rev-vdW-DF2 relaxed the structures, and r²SCAN+rVV10, optB88-vdW and BEEF-vdW are single points on those. The three vdW-DFs use VASP's recommended PAW datasets at 500 eV, and r²SCAN+rVV10 harder ones at 600 eV. The single points have real-space projectors, a dipole correction and on a metal a finer mesh of k-points than the relaxations. Smearing is Gaussian, of 0.15 eV on a metal and otherwise 0.03, and energies are extrapolated to none. At each density, rigid molecules with extended chains were packed from random starts, the learned potential PET-MAD-S with D3 relaxed and varied the best of those, and DFT relaxed the lowest few. The free molecule is the lowest of up to four conformers, with its chain extended. A second search on the potential began from the lowest arrangements of the heads and their protons that it had found with ethyl tails.", "known_errors": "This kind of calculation missed our marks against measured monolayers, each of which was compared at its measured density, or else at the one with the lowest energy per molecule. For 33 layers the change of work function was off by 0.5 to 0.6 eV (69 to 87%, by the functional), mostly too negative, which is about as poor as guessing one value. Only 8 of those were measured from a clean face, and there rev-vdW-DF2 was off by 0.4 eV (56%). The tilts of 22 were off by 23° (109%), mostly too large. The thicknesses of 13 were off by 18%, and the densities of 18 by 19%, both mostly too small. The energies are unchecked. A second, harder search of 55 random layers found a packing over 0.1 eV lower for 3 of them, by up to 0.3 eV (16%). It moved their changes of work function, which depend strongly on the packing, by about 0.14 eV (12%) on average, and by up to 1.6 eV. Finer k-points moved 16 layers' energies by at most 0.02 eV (0.3% on average). The layer is a perfect crystal with at most three molecules in its cell, on a flat face. So small a cell can space the heads unevenly, which overstates a layer's crowding. A real layer has disordered chains, domains and pinholes, and may rebuild the face, as thiolates do on Cu, Ag and Au by binding adatoms. The search started from the stated form of the head, with acidic protons free to move, so another form may be lower. No barrier to forming the layer, or to its falling apart, was calculated. The energies leave out the entropy that a gas loses on binding, and any solvent, so they don't by themselves say which density forms. ", "face": {"name": "bare Cu(111)", "made": "The slab was cut from the bulk crystal, with 4 atomic layers. The lowest 2 are held at the bulk's places. It keeps the lattice constants of r²SCAN+rVV10, and was relaxed again in each layer's own cell."}, "molecule": {"formula": "C₈H₁₉O₃P", "smiles": "OP(=O)(O)CCCCCCCC", "R": "octyl"}, "equation": "R–PO(OH)₂ → RPO₃H* + ½ H₂", "notation": "* marks what is on the face, and a negative energy is downhill from the clean face and the gas. A tilt is from the face's normal, and the thickness runs from the clean face's highest atom to each molecule's highest, both other than H, and is averaged over the cell's molecules. The change of work function is that of the vacuum level over the face, against that under the slab.", "layers": [{"molecules_per_nm²": 5.21, "area_per_molecule_Å²": 19.2, "molecules_in_the_cell": 2, "k_points": "5×10", "energy_of_the_equation_per_molecule_eV": {"rev-vdW-DF2": -1.87, "r²SCAN+rVV10": -2.19, "optB88-vdW": -2.27, "BEEF-vdW": -1.19}, "energy_per_area_in_rev-vdW-DF2_eV_per_nm²": -9.7, "change_of_work_function_eV": {"rev-vdW-DF2": -1.28, "r²SCAN+rVV10": -1.33, "optB88-vdW": -1.23, "BEEF-vdW": -1.11}, "work_function_of_the_clean_slab_eV": {"rev-vdW-DF2": 5.07, "r²SCAN+rVV10": 4.95, "optB88-vdW": 5.09, "BEEF-vdW": 4.99}, "tilt_of_each_tail_degrees": [25, 22], "thickness_Å": 12.4, "gauche_bonds_within_the_cell's_tails": 0, "each_molecule's_bonds_to_the_face_Å": ["O–Cu 2.10, O–Cu 2.11, O–Cu 2.26", "O–Cu 2.08, O–Cu 2.16, O–Cu 2.23"], "packings_relaxed_with_the_potential": 240, "DFT's_other_packings_above_it_eV_per_molecule": [0.01, 0.05, 0.11, 0.17]}, {"molecules_per_nm²": 4.55, "area_per_molecule_Å²": 22.0, "molecules_in_the_cell": 1, "k_points": "8×9", "energy_of_the_equation_per_molecule_eV": {"rev-vdW-DF2": -1.93, "r²SCAN+rVV10": -2.19, "optB88-vdW": -2.31, "BEEF-vdW": -1.47}, "energy_per_area_in_rev-vdW-DF2_eV_per_nm²": -8.8, "change_of_work_function_eV": {"rev-vdW-DF2": -1.15, "r²SCAN+rVV10": -1.2, "optB88-vdW": -1.08, "BEEF-vdW": -0.98}, "work_function_of_the_clean_slab_eV": {"rev-vdW-DF2": 5.06, "r²SCAN+rVV10": 4.94, "optB88-vdW": 5.06, "BEEF-vdW": 4.98}, "tilt_of_each_tail_degrees": [22], "thickness_Å": 12.5, "gauche_bonds_within_the_cell's_tails": 0, "each_molecule's_bonds_to_the_face_Å": ["O–Cu 2.05, O–Cu 2.10, O–Cu 2.41"], "packings_relaxed_with_the_potential": 238, "DFT's_other_packings_above_it_eV_per_molecule": [0.01, 0.05]}, {"molecules_per_nm²": 3.64, "area_per_molecule_Å²": 27.4, "molecules_in_the_cell": 1, "k_points": "7×10", "energy_of_the_equation_per_molecule_eV": {"rev-vdW-DF2": -1.89, "r²SCAN+rVV10": -2.23, "optB88-vdW": -2.27, "BEEF-vdW": -1.26}, "energy_per_area_in_rev-vdW-DF2_eV_per_nm²": -6.9, "change_of_work_function_eV": {"rev-vdW-DF2": -0.96, "r²SCAN+rVV10": -1.02, "optB88-vdW": -0.94, "BEEF-vdW": -0.83}, "work_function_of_the_clean_slab_eV": {"rev-vdW-DF2": 5.07, "r²SCAN+rVV10": 4.95, "optB88-vdW": 5.08, "BEEF-vdW": 4.99}, "tilt_of_each_tail_degrees": [53], "thickness_Å": 9.5, "gauche_bonds_within_the_cell's_tails": 0, "each_molecule's_bonds_to_the_face_Å": ["O–Cu 2.08, O–Cu 2.12, O–Cu 2.28"], "packings_relaxed_with_the_potential": 239, "DFT's_other_packings_above_it_eV_per_molecule": [0.03, 0.11]}], "between_the_densities": {"molecules_per_nm²_with_the_lowest_energy_per_molecule": {"rev-vdW-DF2": 4.55, "r²SCAN+rVV10": 3.64, "optB88-vdW": 4.55, "BEEF-vdW": 4.55}, "one_density_is_within_0.05_eV_of_the_lowest_in_every_method": true, "energy_of_each_added_molecule_eV": {"from 3.64 to 4.55 per nm²": {"rev-vdW-DF2": -2.1, "r²SCAN+rVV10": -2.0, "optB88-vdW": -2.5, "BEEF-vdW": -2.3}, "from 4.55 to 5.21 per nm²": {"rev-vdW-DF2": -1.4, "r²SCAN+rVV10": -2.2, "optB88-vdW": -2.0, "BEEF-vdW": 0.7}}, "note": "An added molecule's energy is a small difference between two layers, which magnifies their errors several times."}, "structure_of_one_layer": {"molecules_per_nm²": 4.55, "cell_Å": [[-2.518, 4.36, 0.0], [-3.776, -2.18, 0.0], [0.0, 0.0, 42.0]], "atoms_Å": ["Cu -2.52 1.45 1.00 held", "Cu -1.26 0.73 3.06 held", "Cu 0.02 0.01 5.11", "Cu -5.01 1.48 7.20", "Cu -1.26 -0.73 1.00 held", "Cu -2.52 2.91 3.06 held", "Cu -1.26 2.19 5.16", "Cu -3.75 -0.69 7.15", "Cu -3.78 -0.73 1.00 held", "Cu -2.52 -1.45 3.06 held", "Cu -3.76 2.19 5.16", "Cu -2.50 1.44 7.31", "Cu -5.04 1.45 1.00 held", "Cu -3.78 0.73 3.06 held", "Cu -2.49 0.02 5.15", "Cu -1.23 -0.69 7.18", "O -5.96 1.85 8.98", "P -6.02 0.71 10.03", "O -6.51 -0.62 9.39", "O -4.61 0.47 10.68", "C -7.12 1.22 11.37", "C -6.95 0.42 12.66", "C -7.94 0.85 13.75", "C -7.85 -0.03 14.99", "C -8.81 0.36 16.11", "C -8.71 -0.57 17.32", "C -9.62 -0.18 18.49", "C -9.50 -1.15 19.66", "H -3.82 0.85 10.13", "H -8.15 1.14 10.97", "H -6.92 2.30 11.52", "H -5.92 0.55 13.04", "H -7.08 -0.66 12.46", "H -8.97 0.80 13.34", "H -7.77 1.91 14.02", "H -6.81 -0.00 15.38", "H -8.03 -1.08 14.71", "H -8.60 1.41 16.43", "H -9.85 0.36 15.73", "H -8.94 -1.60 17.00", "H -7.66 -0.59 17.68", "H -10.67 -0.14 18.14", "H -9.37 0.84 18.82", "H -10.16 -0.87 20.50", "H -8.47 -1.19 20.04", "H -9.78 -2.18 19.36"]}, "run_times": ["rev-vdW-DF2 relaxation of a molecule in VASP, with the learned potential PET-MAD-S choosing the steps, 4 runs (31 atoms): 406 to 775 s each on 32 vCPUs (AMD EPYC).", "single points of a molecule in VASP, in rev-vdW-DF2, optB88-vdW, BEEF-vdW (31 atoms): 419 s on 32 vCPUs (AMD EPYC).", "single points of a molecule in VASP, in r²SCAN+rVV10 (31 atoms): 472 s on 32 vCPUs (AMD EPYC).", "rev-vdW-DF2 relaxation of a molecule in VASP, with the learned potential PET-MAD-S choosing the steps (2 atoms): 160 s on 8 vCPUs (AMD EPYC).", "single points of a molecule in VASP, in rev-vdW-DF2, optB88-vdW, BEEF-vdW (2 atoms): 206 s on 8 vCPUs (AMD EPYC).", "single points of a molecule in VASP, in r²SCAN+rVV10 (2 atoms): 183 s on 8 vCPUs (AMD EPYC).", "search over packings with the learned potential PET-MAD-S and D3, 6 runs (52 to 88 atoms): 348 to 849 s each on 32 vCPUs (AMD EPYC).", "rev-vdW-DF2 relaxation in VASP, with the learned potential PET-MAD-S choosing the steps, 5 runs (88 atoms): 1,998 to 8,865 s each on 32 vCPUs (AMD EPYC).", "rev-vdW-DF2 relaxation in VASP, with the learned potential PET-MAD-S choosing the steps, 14 runs (16 to 50 atoms): 626 to 7,441 s each on 16 vCPUs (AMD EPYC).", "single points in VASP, in rev-vdW-DF2, optB88-vdW, BEEF-vdW (88 atoms): 2,890 s on 32 vCPUs (AMD EPYC).", "single points in VASP, in r²SCAN+rVV10, 6 runs (16 to 88 atoms): 890 to 5,219 s each on 32 vCPUs (AMD EPYC, Intel Xeon).", "single points in VASP, in rev-vdW-DF2, with spin (88 atoms): 1,262 s on 32 vCPUs (AMD EPYC).", "single points in VASP, in rev-vdW-DF2, optB88-vdW, BEEF-vdW, 7 runs (16 to 50 atoms): 1,623 to 3,657 s each on 16 vCPUs (AMD EPYC, Intel Xeon).", "search over packings with the learned potential PET-MAD-S and D3, 12 runs (28 to 50 atoms): 178 to 468 s each on 16 vCPUs (AMD EPYC, Intel Xeon).", "single points in VASP, in rev-vdW-DF2, with spin, 2 runs (46 to 50 atoms): 792 to 1,369 s each on 16 vCPUs (AMD EPYC)."]}